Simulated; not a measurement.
{"formula": "LaEuBr4", "space_group": "C2/c", "property": "orbital make-up of the electronic states", "method": {"name": "r²SCAN+rVV10, with Löwdin's projections of the states", "program": "our DFT code", "known_error": "In our tests on 61 crystals, our DFT code and VASP agreed within 0.05 eV on a centre and 1 point on a share nine times in ten, but another choice of orbitals often changes a share by 10 to 60% of itself, and typically moves a centre by 0.1 eV, or by 0.3 for an early metal's d and 0.7 for a metal's p."}, "notes": ["Our DFT code projects the states on free atoms' orbitals, made orthogonal by Löwdin's method, and our own script averages over energy, so counts and shares are approximate.", "A shell's centre is the mean energy of the middle 80% of its filled states, over all its element's atoms, and its marks are the means around their 10% and 90% points. Its count includes its share of the bonds, so a formally empty shell has one too.", "Energies are from the Fermi level, and states are counted down to −12 eV, or −17 for La 5d, Eu 5d and Br 4p. A shell may have gaps between its marks, so its centre is a mean and needn't be a level. Weight in a distant band can pull a mark far out, and the centre too.", "Densities of states are of both spins, and are converged to about 5%, except beside narrow peaks and in dips. Those at the Fermi level are averaged over about 0.1 eV, so beside a steep edge they take in its tail.", "The rest of the states lies in shells that aren't named, such as most elements' outer s, or in no orbital, as between the atoms. Most metals' empty p shells aren't projected on, so their neighbours' counts and shares take in part of that weight.", "The d shells of La and Eu are wide enough to take in part of the neighbours' states, so their weight in the filled states and at the Fermi level can be too high.", "The f shell of La is empty in the free atom, so its count is mixed in from other states, and its weight in the filled states and at the Fermi level depends much on the projection.", "These states are calculated without spin–orbit coupling, which would split Br 4p and Eu 4f.", "The remaining notes are on the crystal's structure and ground state.", "r²SCAN can make the volume of a compound of divalent Eu 5% too small."], "caution": "Some of these results are doubtful; see the notes after them.", "values": {"filled_shells": {"La 5d": {"electrons_per_atom": 1.8, "centre_eV": -4.01, "lower_mark_eV": -7.1, "upper_mark_eV": -0.6}, "La 4f": {"electrons_per_atom": 0.2, "centre_eV": -3.08, "lower_mark_eV": -6.4, "upper_mark_eV": -0.2}, "Eu 5d": {"electrons_per_atom": 0.9, "centre_eV": -6.27, "lower_mark_eV": -7.2, "upper_mark_eV": -4.5}, "Eu 4f": {"electrons_per_atom": 7.0, "centre_eV": -1.48, "lower_mark_eV": -1.5, "upper_mark_eV": -1.4}, "Br 4p": {"electrons_per_atom": 5.3, "centre_eV": -5.99, "lower_mark_eV": -7.1, "upper_mark_eV": -5.0}}, "states_at_the_fermi_level_per_eV_per_atom": 0.13, "shares_at_the_fermi_level_percent": {"La 5d": 53, "La 4f": 33, "Eu 5d": 6, "Br 4p": 3, "the rest": 5}, "states_at_the_fermi_level_per_eV_per_atom_of_its_element": {"La 5d": 0.41, "La 4f": 0.25, "Eu 5d": 0.045, "Eu 4f": 0.002, "Br 4p": 0.005}}, "structure": {"cell": {"a": 9.538, "b": 13.568, "c": 7.06, "beta": 125.39}, "sites": [["La", "4e", 0, 0.0033, 0.25], ["Eu", "4e", 0, 0.6348, 0.25], ["Br", "8f", 0.1229, 0.1805, 0.0853], ["Br", "8f", 0.19, 0.4387, 0.2561]], "relaxed_in": "r²SCAN+rVV10", "starting_structure": "a guess, made by putting other elements into another crystal's structure, and relaxing or resizing it with learned potentials"}, "ground_state": {"method": "r²SCAN+rVV10", "program": "our DFT code", "energy_above_hull_meV_per_atom": 0, "magnetic_order": "ferromagnetic", "kind_of_order_is_decided_in_this_method": false}, "notes_on_the_results": {"notes": ["Averaged over about 0.1 eV, the curve that gives the ranges' means has 0.015 at its own Fermi level, so the figures at the Fermi level depend much on how the states are smeared and sampled.", "Within 1.5 eV of the Fermi level the density of states, per eV and atom and averaged over about 0.1 eV, is highest (6.03) at the lower end of that range. Within 1.5 eV of the Fermi level it is lowest (0.015) at the Fermi level.", "The remaining notes are on the crystal's structure and ground state.", "The magnetic order is undecided, since the lowest states are too close to rank with confidence.", "r²SCAN puts europium's filled 4f states too high, which often closes a gap, and then makes its magnetic order unreliable. In that functional the crystal's electrons nearly fill whole bands, so the real one may well be a semiconductor.", "r²SCAN+rVV10 can choose the wrong magnetic order in a metal."]}, "run_times": {"this_property": ["Our DFT code, r²SCAN+rVV10 single point with density of states (12 atoms, 5×5×5 k-mesh, 11×11×11 k-mesh for the density of states, spin-polarised): 6.3 min on 16 vCPUs (Intel Xeon)."]}}